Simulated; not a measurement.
{"property": "segregation of a dopant, solute or vacancy to a planar fault", "host": "GaN", "host_structure": "wurtzite", "fault": "inversion domain boundary of the type IDB* on (1 0 -1 0)", "guest": "Si on a site of Ga, at a charge of +1", "series": ["Guests on sites of Ga at the inversion domain boundary of the type IDB* on (1 0 -1 0) in wurtzite GaN"], "definition": "A segregation energy is that of the cell with the guest at a site, less that with it at the reference, 7.4 Å from the fault's middle. A negative one means that the fault binds the guest. The two elements change places across the boundary, and one side is shifted by c/2, so that as built no like atoms bond. The cell has a uniform background of opposite charge, and no free carriers. The record is for this charge alone, which needn't be the stable one.", "method": "r²SCAN, with plane waves and PAW, in a fixed periodic cell of 288 sites, in which the faults lie 17 Å apart and the guest 9.6 Å from its images. The learned potential PET-MAD, which knows no charge, relaxed 24 starts, with the guest or its neighbours pushed off each site. r²SCAN relaxed every atom, from each ideal site, shaken and without symmetry. The plane waves faded out smoothly about a cutoff of 510 eV, with Gaussian smearing of 0.01 eV, and energies are taken to zero width. The k-mesh was 2×2×1, shifted off Γ. The DFT code's search for lower electronic states ran on each final structure, and included magnetic ones. HSE06 and PBEsol repeated the main sites as single points on r²SCAN's structures, at 480 and 480 eV. The structures were scaled by 1.000 for PBEsol, which brings the pure host to that functional's own volume. There is no spin–orbit coupling, and no vibration or temperature. Neighbours are listed out to 2.37 Å, or to 1.22 times the nearest one's distance if that is more.", "known_errors": "No segregation energy has been checked against a measurement. Wider or longer cells moved ten guests' energies by 0.003 eV (3%) on average, and at most by 0.019. A search with about three times the starts, and harder shakes, changed one of 32 cases drawn at random by over 0.01 eV: an interstitial H, by 0.08. None of those guests had a lone pair.", "segregation_energy_on_the_site_nearest_the_fault's_middle_eV": {"r2SCAN": -0.022, "HSE06": -0.026, "PBEsol": -0.016}, "agreement": "The methods agree on the sign. They span 0.01, or 47% of their mean size.", "lowest_site_near_the_fault": {"height_ang": -1.85, "segregation_energy_eV": {"r2SCAN": -0.183, "HSE06": -0.18, "PBEsol": -0.174}}, "sites": [{"height_ang": -0.98, "segregation_energy_eV": {"r2SCAN": -0.022, "HSE06": -0.026, "PBEsol": -0.016}, "r2SCAN": {"without_the_guest": {"neighbours_ang": "2 N at 1.928, 1 N at 1.948, 1 N at 1.982", "bader_charge_e": 1.67}, "neighbours_ang": "3 N at 1.775, 1 N at 1.787", "move_off_the_site_ang": 0.05, "bader_charge_e": 3.14, "gap_on_a_mesh_that_misses_the_band_edges_eV": 2.99}}, {"height_ang": -1.85, "segregation_energy_eV": {"r2SCAN": -0.183, "HSE06": -0.18, "PBEsol": -0.174}, "r2SCAN": {"without_the_guest": {"neighbours_ang": "2 N at 1.925, 1 N at 1.945, 1 N at 1.955", "bader_charge_e": 1.68}, "neighbours_ang": "2 N at 1.767, 2 N at 1.785", "move_off_the_site_ang": 0.01, "bader_charge_e": 3.15, "gap_on_a_mesh_that_misses_the_band_edges_eV": 2.99}}, {"height_ang": -3.71, "segregation_energy_eV": {"r2SCAN": 0.027}, "r2SCAN": {"without_the_guest": {"neighbours_ang": "2 N at 1.944, 2 N at 1.952", "bader_charge_e": 1.67}, "neighbours_ang": "4 N at 1.782", "move_off_the_site_ang": 0.0, "bader_charge_e": 3.14, "gap_on_a_mesh_that_misses_the_band_edges_eV": 3.0}}, {"height_ang": -4.61, "segregation_energy_eV": {"r2SCAN": -0.015}, "r2SCAN": {"without_the_guest": {"neighbours_ang": "3 N at 1.945, 1 N at 1.955", "bader_charge_e": 1.67}, "neighbours_ang": "3 N at 1.781, 1 N at 1.790", "move_off_the_site_ang": 0.0, "bader_charge_e": 3.14, "gap_on_a_mesh_that_misses_the_band_edges_eV": 3.0}}, {"height_ang": -6.46, "segregation_energy_eV": {"r2SCAN": 0.007}, "r2SCAN": {"without_the_guest": {"neighbours_ang": "3 N at 1.946, 1 N at 1.953", "bader_charge_e": 1.67}, "neighbours_ang": "3 N at 1.782, 1 N at 1.788", "move_off_the_site_ang": 0.0, "bader_charge_e": 3.14, "gap_on_a_mesh_that_misses_the_band_edges_eV": 3.01}}, {"height_ang": -7.37, "role": "the reference", "stands_at_eV": 0.0, "r2SCAN": {"without_the_guest": {"neighbours_ang": "3 N at 1.945, 1 N at 1.954", "bader_charge_e": 1.67}, "neighbours_ang": "1 N at 1.778, 2 N at 1.783, 1 N at 1.789", "move_off_the_site_ang": 0.0, "bader_charge_e": 3.14, "gap_on_a_mesh_that_misses_the_band_edges_eV": 3.02}}], "clean_fault_r2SCAN": {"energy_mJ_per_m2": 323, "expansion_along_the_normal_ang": 0.044, "volume_for_each_site_ang3": 11.41}, "perfect_crystal_r2SCAN": {"space_group": "P6_3mc (186)", "unstrained_cell_to_which_the_indices_refer": {"a_ang": 3.184, "b_ang": 3.184, "c_ang": 5.184, "alpha": 90.0, "beta": 90.0, "gamma": 120.0}, "bulk_modulus_at_fixed_shape_and_sites_GPa": 197, "unstrained_gap_eV": 2.37}, "structures_r2SCAN": {"about": "The atoms are those nearest the guest, in Å from it, with z along the fault's normal.", "cell_ang": [[9.551, 0.0, 0.0], [0.0, 10.369, 0.0], [0.0, 0.0, 33.174]], "at_a_height_of_-0.98_ang": ["Si 0.000 0.000 0.000", "N -1.455 0.619 -0.808", "N 1.455 0.619 -0.808", "N 0.000 0.163 1.769", "N 0.000 -1.786 -0.051", "Ga 0.000 -1.860 1.934", "Ga -1.606 -2.551 -0.905", "Ga 1.606 -2.551 -0.905", "Ga -1.571 0.012 -2.740", "Ga 1.571 0.012 -2.740", "Ga -1.569 2.617 -0.862", "Ga 1.569 2.617 -0.862", "Ga 3.178 0.044 -0.002", "Ga -3.178 0.044 -0.002", "N 0.000 3.267 0.014", "Ga -1.597 0.763 2.789", "Ga 1.597 0.763 2.789"], "at_the_reference": ["Si 0.000 0.000 0.000", "N 0.000 0.588 -1.678", "N 1.460 0.587 0.838", "N -1.460 0.587 0.837", "N 0.000 -1.789 0.002", "Ga 1.599 -2.570 0.923", "Ga -1.599 -2.570 0.923", "Ga 0.000 -2.571 -1.847", "Ga 1.575 2.595 0.909", "Ga -1.575 2.596 0.909", "Ga 0.000 2.596 -1.819", "Ga 1.602 -0.010 -2.737", "Ga -1.602 -0.010 -2.737", "Ga 1.571 -0.008 2.760", "Ga -1.571 -0.008 2.760", "Ga 3.182 -0.009 -0.016", "Ga -3.182 -0.009 -0.016", "N 0.000 3.250 0.001"]}, "run_times": ["r²SCAN relaxation of the perfect crystal, in the DFT code (4 atoms): 12 s on 8 vCPUs (AMD EPYC).", "a search of a boundary's structures on the learned potential PET-MAD (48 atoms): 48 s on 16 vCPUs (AMD EPYC).", "r²SCAN relaxation of a fault, with single points of it and of the perfect crystal, in the DFT code (48 atoms): 442 s on 16 vCPUs (AMD EPYC).", "a search of a guest's sites and forms on the learned potential PET-MAD (288 atoms): 122 s on 16 vCPUs (Intel Xeon).", "r²SCAN runs of the wide cell without a guest, in the DFT code, 2 runs (288 atoms): 68 to 311 s each on 16 vCPUs (AMD EPYC, Intel Xeon).", "r²SCAN relaxation and single point of a guest at one site, in the DFT code, 6 runs (288 atoms): 634 to 2,044 s each on 16 vCPUs (AMD EPYC, Intel Xeon).", "HSE06 single points on r²SCAN's structures, in the DFT code (288 atoms): 2,588 s on 32 vCPUs (AMD EPYC).", "PBEsol search for the perfect crystal's volume, in the DFT code (4 atoms): 4 s on 8 vCPUs (AMD EPYC).", "PBEsol single points on r²SCAN's structures, in the DFT code, 3 runs (288 atoms): 339 to 646 s each on 16 vCPUs (AMD EPYC 9755, Intel Xeon 6975P-C)."]}